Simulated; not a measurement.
{"material": "P-3m1 Ge₂Sb₂Te₅(0001) on P6₃/mmc MoSe₂(0001)", "family": "junctions of semiconductors and insulators", "design": {"substrate": "MoSe2", "film": "Ge2Sb2Te5", "fit": 1}, "method": "One abrupt interface between two stoichiometric slabs in vacuum, at 0 K, with the film strained to the substrate. Indices are on the axes of each space group's standard setting. Each crystal was relaxed beforehand in r²SCAN+rVV10 in VASP. The learned potential PET-MAD ranked its faces and endings, and with D3 chose the arrangement, and but for magnetic metals and some other magnets set the film's thinning and inner displacements and each slab's far face, which DFT holds as they are. r²SCAN+rVV10 in our DFT code (PAW, 480 eV, dipole correction) relaxed up to 6 Å on each side of the interface, and the same atoms of each slab alone, for up to three pairs of endings. The values are those of the pair with the highest work of separation less the cost of its two cuts, which is the potential's less what the bare slabs gain in DFT. Band edges are those of the unstrained bulk crystals in HSE06, plus any spin–orbit shift from r²SCAN in VASP, lined up by the atoms' potentials in each slab's middle, and followed to the interface along any field there.", "check_against_measurements": {"summary": "The valence offsets were compared with published measurements on 103 pairs, whatever face was measured, and the conduction offsets on 40, many of them derived from measured gaps. They were 0.91 and 0.93 eV off (root mean square). Half of the valence offsets were within 0.38 eV, but 19 missed by over 1 eV, and the worst by 3.9 eV. Sorted afterwards, those with a face that is said to be made neutral by a partly filled plane, or with a warning of a field, did no better than predicting no change, and those with a gap of over 6 eV were about 1.2 eV off. The work and the dipole are unchecked. About a fifth of the library was added after this comparison: most of its magnets, ordered alloys and semimetals, every crystal of over 24 atoms, and those with Pr, Nd or a noble gas.", "properties": {"valence offset": {"bar": "missed, with a mean error in a change of 0.92 eV, against a bar of 0.35 and 1.76 for predicting no change", "least_change_taken_as_resolved": "0.95 eV"}, "conduction offset": {"bar": "missed, with a mean error in a change of 0.70 eV, against a bar of 0.35 and 1.42 for predicting no change", "least_change_taken_as_resolved": "0.95 eV"}}}, "warnings": ["Spin–orbit coupling may close or invert Ge₂Sb₂Te₅'s gap, which these edges don't allow for, so they may be out by a few tenths of an eV.", "Ge₂Sb₂Te₅ is a small ordered cell, which stands for a crystal whose mixed atoms are usually disordered. Its gap and band edges may differ from a random one's by a few tenths of an eV.", "Nothing tests how far the two crystals would react in time, or whether this interface could be grown. Other faces, endings or oxygen contents can give very different values."], "substrate": {"formula": "MoSe2", "space_group": "P6_3/mmc", "lattice_lengths_A": [3.31, 3.31, 13.126], "face": "(0001)", "cells_in_the_ending": 1, "outer_planes_before_relaxing": "Se, Mo at 1.7 Å", "on_the_relaxed_bare_face": "each element's outermost atom lies at a depth of 0.0 Å for Se and 1.7 Å for Mo", "hse06_gap_eV": 1.4, "r2scan_rvv10_gap_without_spin_orbit_coupling_eV": 1.0, "spin_orbit_coupling_included": true, "bare_ionisation_energy_eV": 5.4, "bare_electron_affinity_eV": 4.0}, "film": {"formula": "Ge2Sb2Te5", "space_group": "P-3m1", "lattice_lengths_A": [4.243, 4.243, 17.33], "face": "(0001)", "cells_in_the_ending": 1, "outer_planes_before_relaxing": "Te, Sb at 1.7 Å", "on_the_relaxed_bare_face": "each element's outermost atom lies at a depth of 0.0 Å for Te, 1.6 Å for Sb and 5.2 Å for Ge", "note": "The lattice lengths are the unstrained crystal's, and the bare levels the strained film's.", "hse06_gap_eV": 0.33, "r2scan_rvv10_gap_without_spin_orbit_coupling_eV": 0.37, "spin_orbit_coupling_included": true, "bare_ionisation_energy_eV": 4.82, "bare_electron_affinity_eV": 4.48}, "fit": "4 cells of Ge₂Sb₂Te₅(0001) on 7 of MoSe₂(0001), with [1-210] along [5-4-10], in 66.4 Å² and 156 atoms; the film is strained by +3.2% and +3.2% in the plane and −3.1% along its normal", "values": {"valence_offset_eV": 0.54, "conduction_offset_eV": -0.53, "work_of_separation_J_per_m2": 0.27, "shortest_distance_across_A": 3.64, "interface_dipole_eV": -0.04, "alignment": "straddling (type I), with the lower conduction edge in Ge₂Sb₂Te₅ and the higher valence edge in Ge₂Sb₂Te₅"}, "standard_errors": {}, "definitions": {"valence_offset_eV": "The film's valence edge less the substrate's.", "conduction_offset_eV": "The film's conduction edge less the substrate's.", "work_of_separation_J_per_m2": "The energy to part the interface into two relaxed slabs, with the film still strained.", "shortest_distance_across_A": "The shortest distance between an atom of the substrate and one of the film.", "interface_dipole_eV": "How far joining raises the film's levels against the substrate's, from where a common vacuum level puts them."}, "search": ["the learned potential PET-MAD, with D3's dispersion, relaxed 32 placings, and has a work of separation of 0.28 J/m² for this one", "MoSe₂ ends, before relaxing and in one cell of its face, in Se, Mo at 1.7 Å", "Ge₂Sb₂Te₅ ends, before relaxing and in one cell of its face, in Te, Sb at 1.7 Å"], "other_endings": [], "bonding": "shortest distance across 3.64 Å (Te–Se, the film's atom first); contacts within 1.17 times their covalent radii and 0.7 Å of both atoms' shortest: none", "structure": {"cell_A": [[-1.655, 8.6, 0.0], [-6.62, -5.733, 0.0], [0.0, 0.0, 71.68]], "symbols": "Se Mo Se Se Mo Se Se Mo Se Se Mo Se Se Mo Se Se Mo Se Se Mo Se Se Mo Se Se Mo Se Se Mo Se Se Mo Se Se Mo Se Se Mo Se Se Mo Se Se Mo Se Se Mo Se Se Mo Se Se Mo Se Se Mo Se Se Mo Se Se Mo Se Se Mo Se Se Mo Se Se Mo Se Se Mo Se Se Mo Se Se Mo Se Se Mo Se Te Sb Te Ge Te Ge Te Sb Te Te Sb Te Ge Te Ge Te Sb Te Te Sb Te Ge Te Ge Te Sb Te Te Sb Te Ge Te Ge Te Sb Te Te Sb Te Ge Te Ge Te Sb Te Te Sb Te Ge Te Ge Te Sb Te Te Sb Te Ge Te Ge Te Sb Te Te Sb Te Ge Te Ge Te Sb Te", "substrate_atoms": 84, "positions_from_the_learned_potential_A": [[-3.31, -1.91, 7.24], [-4.96, -0.96, 8.89], [-3.31, -1.91, 10.54], [-4.96, -0.96, 13.83], [-3.31, -1.91, 15.48], [-4.96, -0.96, 17.14], [-3.31, -1.91, 20.39], [-4.96, -0.96, 22.05], [-3.31, -1.91, 23.71], [-4.95, -0.94, 26.97], [-3.3, -1.9, 28.62], [-4.95, -0.96, 30.29], [-4.96, 0.96, 7.24], [-6.62, 1.91, 8.89], [-4.96, 0.95, 10.54], [-6.62, 1.91, 13.83], [-4.96, 0.96, 15.48], [-6.62, 1.91, 17.14], [-4.96, 0.96, 20.39], [-6.62, 1.91, 22.05], [-4.96, 0.96, 23.71], [-6.6, 1.92, 26.98], [-4.94, 0.96, 28.63], [-6.6, 1.92, 30.29], [-1.65, 0.96, 7.24], [-3.31, 1.91, 8.89], [-1.65, 0.95, 10.54], [-3.31, 1.91, 13.83], [-1.66, 0.96, 15.48], [-3.31, 1.91, 17.14], [-1.66, 0.96, 20.39], [-3.31, 1.91, 22.05], [-1.66, 0.96, 23.71], [-3.29, 1.91, 26.97], [-1.63, 0.96, 28.63], [-3.28, 1.92, 30.28], [-3.31, 3.82, 7.24], [-4.96, 4.78, 8.89], [-3.31, 3.82, 10.54], [-4.96, 4.78, 13.83], [-3.31, 3.82, 15.48], [-4.96, 4.78, 17.14], [-3.31, 3.82, 20.39], [-4.96, 4.78, 22.05], [-3.31, 3.82, 23.71], [-4.95, 4.78, 26.97], [-3.28, 3.82, 28.62], [-4.93, 4.78, 30.26], [-6.62, 3.82, 7.24], [-6.62, -3.82, 8.89], [-6.62, 3.82, 10.54], [-6.62, -3.82, 13.83], [-6.62, 3.82, 15.48], [-6.62, -3.82, 17.14], [-6.62, 3.82, 20.39], [-6.62, -3.82, 22.05], [-6.62, 3.82, 23.71], [-6.6, -3.81, 26.98], [-6.6, 3.82, 28.63], [-6.6, -3.82, 30.29], [-6.62, -1.91, 7.24], [-1.65, 4.78, 8.89], [-6.62, -1.91, 10.54], [-1.66, 4.78, 13.83], [-6.62, -1.91, 15.48], [-1.66, 4.78, 17.14], [-6.62, -1.91, 20.39], [-1.66, 4.78, 22.05], [-6.62, -1.91, 23.71], [-1.63, 4.79, 26.97], [-6.6, -1.91, 28.63], [-1.64, 4.8, 30.27], [-1.65, 6.69, 7.24], [-1.65, -0.96, 8.89], [-1.65, 6.69, 10.54], [-1.66, -0.96, 13.83], [-1.66, 6.69, 15.48], [-1.66, -0.96, 17.14], [-1.66, 6.69, 20.39], [-1.66, -0.96, 22.05], [-1.66, 6.69, 23.71], [-1.64, -0.94, 26.97], [-1.63, 6.7, 28.62], [-1.65, -0.96, 30.27], [-3.05, 5.7, 64.44], [-3.88, 3.31, 62.8], [-5.54, 5.22, 60.84], [-3.06, 5.7, 59.21], [-3.88, 3.31, 57.53], [-5.54, 5.22, 55.85], [-3.05, 5.7, 54.23], [-3.89, 3.31, 52.26], [-5.54, 5.22, 50.62], [-3.05, 5.69, 47.63], [-3.88, 3.31, 46.0], [-5.54, 5.22, 44.03], [-3.06, 5.7, 42.41], [-3.88, 3.31, 40.73], [-5.54, 5.22, 39.05], [-3.05, 5.7, 37.42], [-3.88, 3.3, 35.45], [-3.92, -3.36, 33.83], [-5.53, -1.47, 64.44], [-6.37, -3.85, 62.8], [-1.4, 3.78, 60.84], [-5.54, -1.47, 59.21], [-6.36, -3.86, 57.53], [-1.4, 3.79, 55.85], [-5.54, -1.47, 54.23], [-6.37, -3.86, 52.26], [-1.4, 3.79, 50.62], [-5.54, -1.47, 47.63], [-6.37, -3.86, 46.0], [-1.4, 3.78, 44.03], [-5.54, -1.47, 42.41], [-6.36, -3.86, 40.73], [-1.4, 3.79, 39.05], [-5.52, -1.46, 37.42], [-6.37, -3.85, 35.47], [-1.39, 3.74, 33.82], [-2.22, 1.4, 64.44], [-3.06, -0.99, 62.8], [-4.71, 0.92, 60.84], [-2.23, 1.4, 59.21], [-3.05, -0.99, 57.53], [-4.71, 0.92, 55.85], [-2.23, 1.4, 54.23], [-3.06, -0.99, 52.26], [-4.71, 0.92, 50.62], [-2.23, 1.39, 47.63], [-3.06, -0.99, 46.0], [-4.71, 0.92, 44.03], [-2.23, 1.4, 42.41], [-3.05, -0.99, 40.73], [-4.71, 0.92, 39.05], [-2.24, 1.4, 37.42], [-3.06, -0.99, 35.45], [-4.71, 0.92, 33.8], [-6.36, 2.83, 64.44], [-7.19, 0.45, 62.8], [-2.23, 8.08, 60.84], [-6.37, 2.83, 59.21], [-7.19, 0.44, 57.53], [-2.23, 8.09, 55.85], [-6.36, 2.83, 54.23], [-7.2, 0.44, 52.26], [-2.23, 8.09, 50.62], [-6.36, 2.83, 47.63], [-7.19, 0.44, 46.0], [-2.23, 8.08, 44.03], [-6.37, 2.83, 42.41], [-7.19, 0.44, 40.73], [-2.23, 8.09, 39.05], [-6.36, 2.81, 37.42], [-7.18, 0.45, 35.45], [-2.19, 8.1, 33.81]], "relaxed_positions_A": [[-3.31, -1.91, 7.24], [-4.96, -0.96, 8.89], [-3.31, -1.91, 10.54], [-4.96, -0.96, 13.83], [-3.31, -1.91, 15.48], [-4.96, -0.96, 17.14], [-3.31, -1.91, 20.39], [-4.96, -0.96, 22.05], [-3.31, -1.91, 23.71], [-4.95, -0.95, 26.96], [-3.29, -1.91, 28.61], [-4.94, -0.96, 30.28], [-4.96, 0.96, 7.24], [-6.62, 1.91, 8.89], [-4.96, 0.95, 10.54], [-6.62, 1.91, 13.83], [-4.96, 0.96, 15.48], [-6.62, 1.91, 17.14], [-4.96, 0.96, 20.39], [-6.62, 1.91, 22.05], [-4.96, 0.96, 23.71], [-6.6, 1.92, 26.96], [-4.95, 0.96, 28.63], [-6.6, 1.92, 30.28], [-1.65, 0.96, 7.24], [-3.31, 1.91, 8.89], [-1.65, 0.95, 10.54], [-3.31, 1.91, 13.83], [-1.66, 0.96, 15.48], [-3.31, 1.91, 17.14], [-1.66, 0.96, 20.39], [-3.31, 1.91, 22.05], [-1.66, 0.96, 23.71], [-3.29, 1.91, 26.96], [-1.64, 0.96, 28.62], [-3.29, 1.92, 30.28], [-3.31, 3.82, 7.24], [-4.96, 4.78, 8.89], [-3.31, 3.82, 10.54], [-4.96, 4.78, 13.83], [-3.31, 3.82, 15.48], [-4.96, 4.78, 17.14], [-3.31, 3.82, 20.39], [-4.96, 4.78, 22.05], [-3.31, 3.82, 23.71], [-4.95, 4.78, 26.95], [-3.29, 3.83, 28.61], [-4.94, 4.78, 30.26], [-6.62, 3.82, 7.24], [-6.62, -3.82, 8.89], [-6.62, 3.82, 10.54], [-6.62, -3.82, 13.83], [-6.62, 3.82, 15.48], [-6.62, -3.82, 17.14], [-6.62, 3.82, 20.39], [-6.62, -3.82, 22.05], [-6.62, 3.82, 23.71], [-6.6, -3.82, 26.96], [-6.6, 3.83, 28.62], [-6.6, -3.82, 30.28], [-6.62, -1.91, 7.24], [-1.65, 4.78, 8.89], [-6.62, -1.91, 10.54], [-1.66, 4.78, 13.83], [-6.62, -1.91, 15.48], [-1.66, 4.78, 17.14], [-6.62, -1.91, 20.39], [-1.66, 4.78, 22.05], [-6.62, -1.91, 23.71], [-1.63, 4.79, 26.95], [-6.6, -1.9, 28.62], [-1.64, 4.79, 30.26], [-1.65, 6.69, 7.24], [-1.65, -0.96, 8.89], [-1.65, 6.69, 10.54], [-1.66, -0.96, 13.83], [-1.66, 6.69, 15.48], [-1.66, -0.96, 17.14], [-1.66, 6.69, 20.39], [-1.66, -0.96, 22.05], [-1.66, 6.69, 23.71], [-1.64, -0.95, 26.96], [-1.64, 6.7, 28.61], [-1.65, -0.95, 30.27], [-3.05, 5.72, 64.45], [-3.88, 3.33, 62.8], [-5.53, 5.24, 60.84], [-3.05, 5.72, 59.21], [-3.87, 3.33, 57.53], [-5.53, 5.24, 55.85], [-3.05, 5.72, 54.23], [-3.88, 3.33, 52.26], [-5.53, 5.24, 50.62], [-3.05, 5.71, 47.64], [-3.88, 3.33, 46.0], [-5.53, 5.23, 44.03], [-3.05, 5.72, 42.41], [-3.87, 3.33, 40.73], [-5.53, 5.24, 39.06], [-3.06, 5.68, 37.41], [-3.87, 3.33, 35.45], [-3.91, -3.38, 33.82], [-5.53, -1.45, 64.45], [-6.36, -3.83, 62.8], [-1.39, 3.8, 60.84], [-5.53, -1.45, 59.21], [-6.36, -3.84, 57.53], [-1.4, 3.81, 55.85], [-5.53, -1.45, 54.23], [-6.36, -3.84, 52.26], [-1.39, 3.81, 50.62], [-5.53, -1.45, 47.64], [-6.36, -3.84, 46.0], [-1.39, 3.8, 44.03], [-5.53, -1.45, 42.41], [-6.36, -3.84, 40.73], [-1.4, 3.81, 39.06], [-5.53, -1.49, 37.41], [-6.36, -3.82, 35.48], [-1.39, 3.73, 33.81], [-2.22, 1.42, 64.45], [-3.05, -0.97, 62.8], [-4.7, 0.94, 60.84], [-2.22, 1.42, 59.21], [-3.05, -0.97, 57.53], [-4.71, 0.94, 55.85], [-2.22, 1.42, 54.23], [-3.05, -0.97, 52.26], [-4.7, 0.94, 50.62], [-2.22, 1.41, 47.64], [-3.05, -0.97, 46.0], [-4.7, 0.94, 44.03], [-2.22, 1.42, 42.41], [-3.05, -0.97, 40.73], [-4.71, 0.94, 39.06], [-2.24, 1.39, 37.41], [-3.05, -0.96, 35.46], [-4.72, 0.91, 33.79], [-6.36, 2.85, 64.45], [-7.19, 0.47, 62.8], [-2.22, 8.1, 60.84], [-6.36, 2.85, 59.21], [-7.18, 0.46, 57.53], [-2.22, 8.11, 55.85], [-6.36, 2.85, 54.23], [-7.19, 0.46, 52.26], [-2.22, 8.11, 50.62], [-6.36, 2.85, 47.64], [-7.19, 0.46, 46.0], [-2.22, 8.1, 44.03], [-6.36, 2.85, 42.41], [-7.18, 0.46, 40.73], [-2.22, 8.11, 39.06], [-6.36, 2.8, 37.41], [-7.17, 0.48, 35.45], [-2.21, 8.08, 33.81]], "largest_force_eV_per_A": 0.031}, "run_times": ["structure search with the learned potential PET-MAD and D3 (156 atoms): 136 s on 16 vCPUs (AMD EPYC).", "r²SCAN+rVV10 potentials and edges of a bulk crystal in our DFT code, 2 runs (6 to 9 atoms): 5 to 9 s each on 16 vCPUs (AMD EPYC).", "HSE06 band edges of a bulk crystal in our DFT code, 2 runs (6 to 9 atoms): 9 to 17 s each on 16 vCPUs (AMD EPYC).", "r²SCAN+rVV10 relaxation of a slab in our DFT code, 3 runs (72 to 156 atoms): 95 to 320 s each on 16 vCPUs (AMD EPYC, Intel Xeon).", "r²SCAN+rVV10 single point of a slab in our DFT code (156 atoms): 406 s on 60 vCPUs (Intel Xeon).", "r²SCAN+rVV10 single point of a slab in our DFT code, 2 runs (72 to 84 atoms): 88 to 112 s each on 16 vCPUs (AMD EPYC)."]}